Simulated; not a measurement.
{"formula": "La6MnBr10", "space_group": "P-1", "property": "magnetic ground state among collinear orders", "method": {"name": "r²SCAN+rVV10", "program": "dft", "known_error": "On insulators without a U in our tests, it told rightly whether a magnet has a net moment or is an antiferromagnet in 124 of 135, missed measured ordered moments by 0.4 μB on average, and gave an order to 9 of 22 that really have none. Its competing phases and elements may have used any of our builds. Put on one zero, their energies agreed within 0.13 meV per atom in nine of ten, but about one magnetic run in fifty ended in another state."}, "notes": ["The moments are spins alone, and a site's is that within a sphere whose radius is about 0.4 of its atom's shortest bond.", "A label such as La3 counts that element's sites, in the structure's order.", "Without a U, the gap in r²SCAN+rVV10 of a compound with moments on an open d shell can be several times too narrow."], "caution": "Some of these results are doubtful; see the notes after them.", "values": {"magnetic_order": "antiferromagnetic", "kind_of_order_is_decided_in_this_method": true, "net_moment_μB_per_formula_unit": 0.0, "site_moments_μB": {"La3": [0.12, -0.12], "La1": [0.11, -0.11], "La2": [0.12, -0.12], "Mn": [3.25, -3.25]}, "list_of_orders_from_another_structure_or_filling": [{"order": "the ground state's order (spins opposed in none of the Mn–Mn pairs at 7.83 Å, all at 9.19 Å and none at 9.42 Å)", "energy_meV_per_magnetic_atom": -258}, {"order": "spins opposed in all of the Mn–Mn pairs at 7.83 Å, all at 9.19 Å and all at 9.42 Å", "energy_meV_per_magnetic_atom": -258}, {"order": "spins opposed in all of the Mn–Mn pairs at 7.83 Å, none at 9.19 Å and none at 9.42 Å", "energy_meV_per_magnetic_atom": -255}, {"order": "spins opposed in none of the Mn–Mn pairs at 7.83 Å, none at 9.19 Å and all at 9.42 Å", "energy_meV_per_magnetic_atom": -254}, {"order": "parallel spins", "energy_meV_per_magnetic_atom": 0}]}, "structure": {"cell": {"a": 7.826, "b": 9.194, "c": 9.424, "alpha": 109.44, "beta": 112.48, "gamma": 98.89}, "sites": [["La", "2i", 0.0836, 0.7183, 0.9609], ["La", "2i", 0.221, 0.0741, 0.8221], ["La", "2i", 0.3459, 0.1914, 0.3485], ["Mn", "1a", 0, 0, 0], ["Br", "2i", 0.0789, 0.2003, 0.5162], ["Br", "2i", 0.2287, 0.4241, 0.96], ["Br", "2i", 0.255, 0.5106, 0.385], ["Br", "2i", 0.3869, 0.7812, 0.8313], ["Br", "2i", 0.4573, 0.8733, 0.2987]], "relaxed_in": "r²SCAN+rVV10", "starting_structure": "a guess, made by putting other elements into another crystal's structure, and relaxing or resizing it with learned potentials"}, "ground_state": {"method": "r²SCAN+rVV10", "program": "dft", "energy_above_hull_meV_per_atom": 41}, "notes_on_the_results": {"notes": ["By their coarse meshes of k-points, the list's energies can be several meV off.", "The runs in the list of orders had another structure, spin state or filling of the orbitals than the ground state, so their energies don't measure the coupling of its spins.", "The crystal's relaxation moved far from the starting structure.", "The crystal's relaxation began in space group P1 with 17 atoms in the primitive cell, and ended within 0.03 Å of the higher symmetry of space group P-1.", "Spins are parallel out to 7.83 Å, and opposed in all of the Mn–Mn pairs at 9.19 Å and in none at 9.42 Å. The spins form alternating (010) layers, 8.2 Å apart. With its spins parallel, the net moment is 1.00 μB per formula unit, which counts the spin outside the spheres too.", "This is the lowest state found from 21 collinear starts. The list's distances and energies, per Mn, are from rougher runs with fewer k-points, on one structure close to the final one. With the two compared states relaxed and with the full k-points, this state lies 2.8 meV per Mn below parallel spins. In the list, the state at 0 is a metal.", "Parallel spins gain 146 meV per Mn when they are relaxed from the opposed order's symmetrised structure and larger moments. That shifts atoms by up to 0.48 Å, and the gain includes any tilts or other moves that come with it. The comparison of the orders is with that state."]}}